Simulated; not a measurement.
{"formula": "Rh4CuAl3", "space_group": "R-3m", "property": "orbital make-up of the electronic states", "method": {"name": "r²SCAN, with Löwdin's projections of the states", "program": "our DFT code", "known_error": "In our tests on 61 crystals, our DFT code and VASP agreed within 0.05 eV on a centre and 1 point on a share nine times in ten, but another choice of orbitals often changes a share by 10 to 60% of itself, and typically moves a centre by 0.1 eV, or by 0.3 for an early metal's d and 0.7 for a metal's p."}, "notes": ["Our DFT code projects the states on free atoms' orbitals, made orthogonal by Löwdin's method, and our own script averages over energy, so counts and shares are approximate.", "A shell's centre is the mean energy of the middle 80% of its filled states, over all its element's atoms, and its marks are the means around their 10% and 90% points. Its count includes its share of the bonds, so a formally empty shell has one too.", "Energies are from the Fermi level, and states are counted down to −12 eV, or −17 for Al 3p. A shell may have gaps between its marks, so its centre is a mean and needn't be a level. Weight in a distant band can pull a mark far out, and the centre too.", "Densities of states are of both spins, and are converged to about 5%, except beside narrow peaks and in dips. Those at the Fermi level are averaged over about 0.1 eV, so beside a steep edge they take in its tail.", "The rest of the states lies in shells that aren't named, such as most elements' outer s, or in no orbital, as between the atoms. Most metals' empty p shells aren't projected on, so their neighbours' counts and shares take in part of that weight."], "structure": {"cell": {"a": 4.191, "c": 20.577}, "sites": [["Rh", "6c", 0, 0, 0.1265], ["Rh", "6c", 0, 0, 0.377], ["Cu", "3a", 0, 0, 0], ["Al", "3b", 0, 0, 0.5], ["Al", "6c", 0, 0, 0.2526]], "relaxed_in": "r²SCAN", "starting_structure": "a guess, made by putting other elements into another crystal's structure, and relaxing or resizing it with learned potentials"}, "values": {"filled_shells": {"Rh 4d": {"electrons_per_atom": 8.5, "centre_eV": -2.77, "lower_mark_eV": -5.1, "upper_mark_eV": -1.0}, "Cu 3d": {"electrons_per_atom": 9.7, "centre_eV": -2.41, "lower_mark_eV": -4.1, "upper_mark_eV": -0.9}, "Al 3p": {"electrons_per_atom": 2.0, "centre_eV": -4.09, "lower_mark_eV": -7.2, "upper_mark_eV": -1.3}}, "states_at_the_fermi_level_per_eV_per_atom": 0.34, "mean_states_per_eV_per_atom_in_ranges_from_the_fermi_level": {"−1.5 to 0 eV": 0.88, "−0.3 to 0 eV": 0.43, "0 to 0.3 eV": 0.29, "0 to 1.5 eV": 0.29}, "shares_at_the_fermi_level_percent": {"Rh 4d": 69, "Al 3p": 12, "Cu 3d": 12, "the rest": 7}, "states_at_the_fermi_level_per_eV_per_atom_of_its_element": {"Rh 4d": 0.47, "Cu 3d": 0.31, "Al 3p": 0.11}}, "ground_state": {"method": "r²SCAN", "program": "our DFT code", "energy_above_hull_meV_per_atom": 0, "magnetic_order": "none"}, "notes_on_the_results": {"notes": ["Within 1.5 eV of the Fermi level the density of states, per eV and atom and averaged over about 0.1 eV, is highest (2.22) at the lower end of that range. Within 1.5 eV of the Fermi level it is lowest (0.15) at +0.55 eV."]}, "run_times": {"this_property": ["Our DFT code, r²SCAN single point with density of states (8 atoms, 10×10×10 k-mesh, 18×18×18 k-mesh for the density of states): 23 s on 16 vCPUs (AMD EPYC)."]}}